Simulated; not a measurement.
{"formula": "BaCaAs2O7", "space_group": "P-1", "property": "orbital make-up of the electronic states", "method": {"name": "r²SCAN, with Löwdin's projections of the states", "program": "our DFT code", "known_error": "In our tests on 61 crystals, our DFT code and VASP agreed within 0.05 eV on a centre and 1 point on a share nine times in ten, but another choice of orbitals often changes a share by 10 to 60% of itself, and typically moves a centre by 0.1 eV, or by 0.3 for an early metal's d and 0.7 for a metal's p."}, "notes": ["Our DFT code projects the states on free atoms' orbitals, made orthogonal by Löwdin's method, and our own script averages over energy, so counts and shares are approximate.", "A shell's centre is the mean energy of the middle 80% of its filled states, over all its element's atoms, and its marks are the means around their 10% and 90% points. Its count includes its share of the bonds, so a formally empty shell has one too.", "What a shell has below the lowest energy that is counted, as in the 2s bands of N, O and F, is left out, so its count can be short.", "Energies are from the valence-band top, and states are counted down to −12 eV, or −17 for Ba 5p and As 4s. A shell may have gaps between its marks, so its centre is a mean and needn't be a level. Weight in a distant band can pull a mark far out, and the centre too.", "The shares of the highest filled and the lowest empty state are means over any states that are degenerate with them. Those within 0.3 eV can differ, since a flatter band nearby can outweigh that state.", "The empty d shells of Ba and Ca are projected on for the shares, and not for the counts.", "The d shells of Ba and Ca are wide enough to take in part of the neighbours' states, so their weight in the filled states can be too high.", "These states are calculated without spin–orbit coupling, which would split Ba 5p.", "The remaining notes are on the crystal's structure and ground state.", "The gap in r²SCAN is typically 20 to 30% too narrow, by our tests."], "caution": "Some of these results are doubtful; see the notes after them.", "values": {"filled_shells": {"Ba 5p": {"electrons_per_atom": 5.9, "centre_eV": -9.76, "lower_mark_eV": -9.9, "upper_mark_eV": -8.6}, "As 4s": {"electrons_per_atom": 0.5, "centre_eV": -7.81, "lower_mark_eV": -9.3, "upper_mark_eV": -6.2}, "As 4p": {"electrons_per_atom": 1.2, "centre_eV": -4.12, "lower_mark_eV": -6.3, "upper_mark_eV": -2.3}, "O 2p": {"electrons_per_atom": 5.1, "centre_eV": -1.82, "lower_mark_eV": -5.3, "upper_mark_eV": -0.3}}, "shares_within_0.3_eV_of_the_valence_band_top_percent": {"O 2p": 97, "Ca 3d": 1, "Ba 5d": 1, "the rest": 2}, "shares_within_0.3_eV_of_the_conduction_band_bottom_percent": {"O 2p": 22, "As 4s": 20, "As 4p": 1, "Ca 3d": 1, "Ba 5d": 1, "the rest": 55}, "shares_of_the_highest_filled_state_percent": {"O 2p": 98, "the rest": 2}, "shares_of_the_lowest_empty_state_percent": {"O 2p": 19, "As 4s": 18, "As 4p": 1, "Ca 3d": 1, "the rest": 61}}, "structure": {"cell": {"a": 5.942, "b": 7.29, "c": 7.833, "alpha": 101.17, "beta": 90.28, "gamma": 95.83}, "sites": [["Ba", "2i", 0.22, 0.2685, 0.4336], ["Ca", "2i", 0.195, 0.1611, 0.8966], ["As", "2i", 0.2844, 0.6661, 0.8946], ["As", "2i", 0.3, 0.7704, 0.3112], ["O", "2i", 0.0824, 0.9013, 0.321], ["O", "2i", 0.0892, 0.8181, 0.8868], ["O", "2i", 0.2212, 0.4514, 0.7776], ["O", "2i", 0.2705, 0.6132, 0.1075], ["O", "2i", 0.2817, 0.6375, 0.462], ["O", "2i", 0.4499, 0.1015, 0.681], ["O", "2i", 0.4549, 0.233, 0.1254]], "relaxed_in": "r²SCAN", "starting_structure": "a guess, made by putting other elements into another crystal's structure, and relaxing or resizing it with learned potentials"}, "ground_state": {"method": "r²SCAN", "program": "our DFT code", "energy_above_hull_meV_per_atom": 0, "magnetic_order": "none"}, "notes_on_the_results": {"notes": ["The highest energy at which Ba 5p holds most of the states is −9.65 eV, and the next band begins 0.70 eV above that.", "The rest of the states lies in shells that aren't named, such as most elements' outer s, or in no orbital, as between the atoms. At the conduction-band bottom it is so large that the named shells are a poor description. Most metals' empty p shells aren't projected on, so their neighbours' counts and shares take in part of that weight."]}, "run_times": {"this_property": ["Our DFT code, r²SCAN single point with density of states, 2 runs (22 atoms, 80 k-points, 640-point k-mesh for the density of states): 83 to 95 s each on 16 vCPUs (AMD EPYC).", "Of these, the runs added for the analysis of the shells (methods run: r²SCAN) used 25 vCPU-minutes.", "Of these, the runs added for the analysis of the band edges (methods run: r²SCAN) used 22 vCPU-minutes.", "A calculation may also rest on runs that weren't added for it."]}}